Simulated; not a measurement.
{"film": "amorphous In–Hf oxide (In:Hf = 5:1)", "defect": "one H in an oxygen vacancy", "series": "Single H atoms in oxygen vacancies in amorphous In–Hf oxide (In:Hf = 5:1), from site to site", "method": "Plane-wave PAW DFT in our DFT code, at the one k-point (¼, ¼, ¼) and at the film's own fixed lattice. r²SCAN found the structures, with the middle of a smooth cutoff at 330 eV in the searches and then at 540 eV. HSE06, DD-PBE0 and HISS are single points at those structures, at 510 eV. DD-PBE0 has 1/ε∞ = 0.243 of exact exchange, by the film's calculated ε∞, and HISS is a double range-separated hybrid. An even number of electrons was relaxed without spin, and then tested for a lower magnetic state in r²SCAN, but in the hybrids only at saddles with a narrow gap. \"HSE06, relaxed\" is no single point, but has each structure converged again in HSE06. At each charge DFT relaxed starting structures about the site, and for a full shell that stayed there a learned potential proposed more. The lowest form at the site was taken, which needn't be the lowest in the cell. Where hops were searched, it then settled, step by step, into any lower minimum that it reaches with its electrons kept, either over less than 0.2 eV or, if that minimum is no hop away, by a way no higher than its lowest hop. Values are for the settled form unless they say otherwise. Only forms with the H on metal were searched, and a hydroxyl beside trapped electrons may lie lower, as one did by 1.1 eV in r²SCAN in a cell of amorphous SnO₂. Further electrons count as the defect's if a metal within 4.2 Å of the H has a good share of them, so their trap may be a new bond beside it. Some starts at −1 moved metals, an O or the H by 1 to 3 Å to make room for one, and how fast such a form arises is unknown. The learned potential followed up only the first round of those starts, and only where that gave a new or lower form. A hop moves an O or H by over 1.5 Å to another site, or changes what an H is bonded to. It keeps any trapped electrons at every minimum and saddle on its way, and in r²SCAN has a barrier back of at least 0.15 eV. Its barrier is r²SCAN's highest saddle over the start, with no zero-point energy or correction for images. Where it has several, those within 0.1 eV of that one were tested too, and some lower ones, as where its prefactor is large. Its rate adds the waiting time over any of them that lengthens the wait by a quarter or more in some method. An untested one may still be the slowest. A rate is along that one way, and counts no time in any minimum but the start. A hop's end may fall further. A single hop may be undone, so these aren't the activation energies of diffusion. Climbing-image nudged elastic bands (NEBs) ran towards the likeliest neighbouring minima. A saddle was sought at each hump, and any that converged was relaxed down both sides, until saddles, or NEBs with no hump, joined the two ends, or a few rounds had run. The lowest hops found are given, with each sort of end in turn. Rates are from harmonic transition-state theory with quantum modes and no thermal expansion, times Skodje and Truhlar's tunnelling factor for a parabolic barrier. A prefactor is one saddle's rate divided by exp(−barrier/kT), so it includes the zero-point energy, which the barrier leaves out. Every method's rate has r²SCAN's prefactor, in which any other mode within 15 cm⁻¹ of zero counts as 15. The modes are the whole cell's, at the lower cutoff. Structures and charges are r²SCAN's. A metal counts as bonded to O and to H within 2.65 and 2.45 Å for In and 2.75 and 2.45 Å for Hf. A bond to O is broken or made if it passes that by 0.15 Å on both sides. Coordinates are in Å from the O, the vacant site, the H or the middle of two H.", "film's_making": "The film is modelled by 6 cubic and periodic cells of 155 atoms, with no surface and no hydrogen of their own. They're fully oxidised (In at +3, Hf at +4), so no cation dopes them, and they have no carriers. A learned potential cooled each from a melt, at 30 K/ps from 1,900 to 700 K, at no pressure. Its cations began mixed at random, and cells so small can't show whether they would separate. 5 more of this film's cells were dropped for beginning to crystallise. r²SCAN relaxed the cells to zero pressure, though a cube keeps a shear stress, mostly of 1 to 2 GPa, and aged them: it put a vacancy (neutral, and +2) or a proton at each O, or a hydride beside each metal atom, relaxed, undid that and relaxed again, and kept forms that were over 0.04 eV lower with no O–O or metal–metal bond. A wider search can still find lower ones. A sputtered or ALD film isn't made so, and its structure may differ.", "known_errors": "A random sample of defects was repeated, across some tens of amorphous oxides of In or Sn with various other cations. At the same structures, 55 r²SCAN barriers differed in VASP by 0.04 eV (root mean square; 5% of their mean). Against the RPA at the same structures, 227 barriers differed by 14% of their mean in r²SCAN, 8% in HSE06, 7% in DD-PBE0 and 18% in HISS (root mean squares). On average r²SCAN's were 7% lower, and HISS's 7% higher. The following tests are of the same methods in amorphous In–Ga–Zn oxides, and not in this film. At 34 sites r²SCAN's search was repeated with twice the effort and another seed. Of their 50 lowest barriers, 37 stayed within 0.05 eV. The rest moved by a median of 24%, and three several-fold, mostly as the defect began in another form. At the full cutoff and with opposite finite differences, 12 hops' r²SCAN prefactors moved by 0.08 of a decade (root mean square; 20%), but the harmonic approximation itself wasn't tested. Converged again in cells eight times as large, in r²SCAN at the lower cutoff, 61 barriers moved by 0.10 eV (root mean square; 12% of their mean), and most where the defect rearranges the film widely. Nine more had saddles whose filled level lay over r²SCAN's conduction edge or within 0.3 eV of it, and at least four of those ionised. Even with their electrons kept at the defect, the nine fell by 25% on average (17% in HSE06 at those structures), and two by over 75%.", "lab_check": "Nothing that this method gives for defects in this film has been checked against measurements. Against six measured amorphous oxides with Sn or Mg, HSE06's gaps were on average 31% too narrow, and HISS's and DD-PBE0's 12 and 15% off (root mean squares). What follows is of the same method in oxides of In, Ga and Zn alone. We found no measured barrier or rate that is known to be this defect's, so these values are unchecked. Models of films' anneals and transistors' drift that were built on like calculations have missed their tests against measurements.", "cell": {"atoms": "In50 Hf10 O95", "side_Å": 12.59, "film's_density_g/cm³": 7.47}, "site": "cell 5, site 134 (In4), an O that was chosen at random, apart from its cell's others", "charges": [{"charge": "+1", "start": {"vacant_O_site_in_the_perfect_film": {"its_metals_(and_how_many_O_each_has)": "In at 2.10 Å (6 O), In at 2.14 Å (6 O), In at 2.22 Å (6 O), In at 2.29 Å (6 O)", "Bader_charge_e": -1.28, "electron's_potential_energy_over_the_mean_at_O_eV": -0.45}, "hydrogen_is": "H on metal", "hydrogen": [{"nearest_O_Å": 2.586, "its_metals": "In at 1.89 Å (5 O), In at 2.10 Å (5 O)", "Bader_charge_e": -0.5}]}, "search": "36 relaxations at neighbouring places, 28 NEBs and 41 saddles", "hops": [{"hop": "from H on metal to a hydroxyl", "saddles_on_the_way": 1, "H_moves_Å": [2.98], "film's_change": {"furthest_move": "O by 0.45 Å", "bonds_broken": "1 Hf–O"}, "saddle": {"its_unstable_mode_moves_most": "H", "hydrogen": [{"nearest_O_Å": 1.389, "next_O_Å": 2.83, "between_those_O_Å": 3.07, "nearest_O's_metals": "In at 2.15 Å (5 O), In at 2.29 Å (6 O), In at 2.31 Å (6 O)", "its_metals": "In at 2.03 Å (5 O), In at 2.09 Å (6 O), In at 2.28 Å (5 O)", "Bader_charge_e": -0.04}], "atoms_within_3.5_Å_of_the_moving_H_xyz": "H 0.00 0.00 0.00; O -0.07 -1.01 -0.95; In 0.38 1.33 1.49; In 0.12 -1.69 1.23; In -0.97 0.66 -1.95; O 2.27 -1.36 1.00; O 2.43 1.50 0.22; O 0.84 1.61 -2.42; O -2.31 -1.62 1.23; O -2.88 -0.01 -1.27; O -0.10 -0.49 3.13; In -3.13 0.34 0.79; O 0.51 3.29 0.71; O 2.64 -0.74 -2.05; Hf 3.47 -0.13 -0.31", "imaginary_wavenumber_cm⁻¹": 1301}, "end": {"hydrogen_is": "a hydroxyl", "hydrogen": [{"nearest_O_Å": 1.003, "next_O_Å": 1.63, "between_those_O_Å": 2.59, "nearest_O's_metals": "In at 2.21 Å (5 O), In at 2.26 Å (6 O), In at 2.33 Å (6 O)", "Bader_charge_e": 0.61}], "trapped_electrons": {"of_the_highest_filled_level": "In with 5 O has 24% (and gains 0.78 e), In with 6 O has 7% (and gains 0.15 e)", "closest_of_those_metals": "In–In at 2.92 Å, against 3.16 in the perfect film"}}, "end_over_the_start_eV": {"r²SCAN": -0.38, "HSE06": -0.54, "DD-PBE0": -0.52, "HISS": -0.4, "HSE06, relaxed": -0.57}, "barrier_eV": {"r²SCAN": 1.13, "HSE06": 1.07, "DD-PBE0": 1.09, "HISS": 1.22, "HSE06, relaxed": 1.08}, "barrier's_range_across_methods": {"eV": 0.14, "percent_of_their_mean": 13}, "zero-point_change_eV": -0.04, "rates": {"100 °C": {"prefactor_THz": 79.0, "log10_of_the_rate_per_second": {"r²SCAN": -1.4, "HSE06": -0.6, "DD-PBE0": -0.8, "HISS": -2.5, "HSE06, relaxed": -0.6}, "range_in_decades": 1.9, "H's_rate_over_D's": 3.8}, "250 °C": {"prefactor_THz": 30.0, "log10_of_the_rate_per_second": {"r²SCAN": 2.6, "HSE06": 3.1, "DD-PBE0": 3.0, "HISS": 1.8, "HSE06, relaxed": 3.1}, "range_in_decades": 1.4, "H's_rate_over_D's": 2.1}, "400 °C": {"prefactor_THz": 21.0, "log10_of_the_rate_per_second": {"r²SCAN": 4.8, "HSE06": 5.3, "DD-PBE0": 5.2, "HISS": 4.2, "HSE06, relaxed": 5.3}, "range_in_decades": 1.1, "H's_rate_over_D's": 1.8}}}, {"hop": "from H on metal to a hydroxyl", "saddles_on_the_way": 1, "H_moves_Å": [2.6], "film's_change": {"furthest_move": "O by 0.72 Å", "move_over_0.5_Å": "1 O and 2 In", "bonds_broken": "3 In–O", "bonds_made": "2 In–O"}, "saddle": {"its_unstable_mode_moves_most": "H", "hydrogen": [{"nearest_O_Å": 1.426, "next_O_Å": 2.65, "between_those_O_Å": 2.84, "nearest_O's_metals": "In at 2.22 Å (6 O), In at 2.22 Å (5 O), In at 2.26 Å (5 O)", "its_metals": "In at 2.11 Å (4 O), In at 2.16 Å (5 O), In at 2.39 Å (5 O)", "Bader_charge_e": -0.11}], "atoms_within_3.5_Å_of_the_moving_H_xyz": "H 0.00 0.00 0.00; O -1.25 0.66 0.18; In 0.76 -0.99 -1.71; In 1.84 -0.22 1.11; In -1.84 -1.46 0.43; In 0.56 2.27 -0.97; O -0.29 0.83 -2.50; O -1.29 -1.79 -1.57; O 2.07 1.72 0.32; In -1.07 1.23 2.31; O -1.43 -1.00 2.43; O 0.94 0.79 2.74; O 1.39 -2.03 2.32", "imaginary_wavenumber_cm⁻¹": 1307}, "end": {"hydrogen_is": "a hydroxyl", "hydrogen": [{"nearest_O_Å": 1.01, "next_O_Å": 1.61, "between_those_O_Å": 2.61, "nearest_O's_metals": "In at 2.23 Å (5 O), In at 2.24 Å (5 O), In at 2.34 Å (6 O)", "Bader_charge_e": 0.59}], "trapped_electrons": {"of_the_highest_filled_level": "In with 5 O has 19% (and gains 0.64 e), In with 4 O has 14% (and gains 0.44 e)", "closest_of_those_metals": "In–In at 2.86 Å, against 3.83 in the perfect film"}}, "end_over_the_start_eV": {"r²SCAN": -0.14, "HSE06": -0.25, "DD-PBE0": -0.24, "HISS": -0.09, "HSE06, relaxed": -0.26}, "barrier_eV": {"r²SCAN": 1.23, "HSE06": 1.22, "DD-PBE0": 1.23, "HISS": 1.43, "HSE06, relaxed": 1.21}, "barrier's_range_across_methods": {"eV": 0.22, "percent_of_their_mean": 17}, "zero-point_change_eV": -0.05, "rates": {"100 °C": {"prefactor_THz": 260.0, "log10_of_the_rate_per_second": {"r²SCAN": -2.2, "HSE06": -2.1, "DD-PBE0": -2.2, "HISS": -4.9, "HSE06, relaxed": -2.0}, "range_in_decades": 3.0, "H's_rate_over_D's": 3.6}, "250 °C": {"prefactor_THz": 90.0, "log10_of_the_rate_per_second": {"r²SCAN": 2.1, "HSE06": 2.2, "DD-PBE0": 2.1, "HISS": 0.1, "HSE06, relaxed": 2.3}, "range_in_decades": 2.1, "H's_rate_over_D's": 2.0}, "400 °C": {"prefactor_THz": 63.0, "log10_of_the_rate_per_second": {"r²SCAN": 4.6, "HSE06": 4.6, "DD-PBE0": 4.6, "HISS": 3.1, "HSE06, relaxed": 4.7}, "range_in_decades": 1.6, "H's_rate_over_D's": 1.7}}}, {"hop": "H moves among the metals", "saddles_on_the_way": 1, "H_moves_Å": [4.8], "film's_change": {"furthest_move": "O by 2.67 Å", "move_over_0.5_Å": "2 O", "bonds_broken": "2 In–O and 1 Hf–O", "bonds_made": "3 In–O"}, "saddle": {"its_unstable_mode_moves_most": "O", "hydrogen": [{"nearest_O_Å": 2.328, "its_metals": "In at 1.77 Å (5 O), In at 2.34 Å (6 O)", "Bader_charge_e": -0.38}], "moving_O's_metals": "In at 2.03 Å (5 O), In at 2.10 Å (5 O), In at 2.28 Å (7 O)", "atoms_within_3.5_Å_of_the_moving_O_xyz": "O 0.00 0.00 0.00; In 1.02 1.70 -0.43; In 0.82 -1.49 -1.22; In -1.48 -1.11 1.33; O 0.24 -2.59 0.64; O -2.45 0.87 0.84; H -0.72 -1.85 -2.02; O -0.03 2.62 1.18; In -2.64 0.41 -1.19; In 0.69 1.21 2.58; O -2.54 -1.67 -0.57; O 2.52 1.57 1.09; O -1.12 0.36 3.11; O 2.89 -1.09 -1.22", "imaginary_wavenumber_cm⁻¹": 133}, "end": {"hydrogen_is": "H on metal", "hydrogen": [{"nearest_O_Å": 2.516, "its_metals": "In at 1.84 Å (5 O), Hf at 2.02 Å (5 O)", "Bader_charge_e": -0.54}]}, "end_over_the_start_eV": {"r²SCAN": -0.42, "HSE06": -0.45, "DD-PBE0": -0.45, "HISS": -0.53, "HSE06, relaxed": -0.45}, "barrier_eV": {"r²SCAN": 1.85, "HSE06": 1.76, "DD-PBE0": 1.77, "HISS": 1.77, "HSE06, relaxed": 1.75}, "barrier's_range_across_methods": {"eV": 0.1, "percent_of_their_mean": 6}, "zero-point_change_eV": 0.05, "rates": {"100 °C": {"prefactor_THz": 0.25, "log10_of_the_rate_per_second": {"r²SCAN": -13.6, "HSE06": -12.3, "DD-PBE0": -12.5, "HISS": -12.4, "HSE06, relaxed": -12.2}, "range_in_decades": 1.4, "H's_rate_over_D's": 0.9}, "250 °C": {"prefactor_THz": 0.34, "log10_of_the_rate_per_second": {"r²SCAN": -6.3, "HSE06": -5.4, "DD-PBE0": -5.5, "HISS": -5.5, "HSE06, relaxed": -5.3}, "range_in_decades": 1.0, "H's_rate_over_D's": 0.9}, "400 °C": {"prefactor_THz": 0.39, "log10_of_the_rate_per_second": {"r²SCAN": -2.2, "HSE06": -1.6, "DD-PBE0": -1.6, "HISS": -1.6, "HSE06, relaxed": -1.5}, "range_in_decades": 0.8, "H's_rate_over_D's": 1.0}}}]}], "note_on_the_runs": "A run of rough relaxations has up to four, with the time of all and the steps of the longest.", "run_times": ["rough r²SCAN relaxations of a search, in our DFT code, 9 runs (155 atoms): 398 to 2,012 s each on 4 vCPUs (AMD EPYC, Intel Xeon).", "rough r²SCAN bands, with their saddles and descents, in our DFT code, 28 runs (155 atoms): 899 to 5,400 s each on 4 vCPUs (AMD EPYC, Intel Xeon).", "r²SCAN saddle search and single point, in our DFT code, 3 runs (155 atoms): 313 to 851 s each on 8 vCPUs (AMD EPYC, Intel Xeon).", "single points in HSE06, DD-PBE0, HISS, with the search for lower states, in our DFT code, 6 runs (155 atoms): 44 to 60 s each on one H100.", "HSE06 saddle search and single point, in our DFT code, 3 runs (155 atoms): 29 to 37 s each on one H100.", "r²SCAN relaxation and single point, in our DFT code, 3 runs (155 atoms): 264 to 562 s each on 8 vCPUs (AMD EPYC, Intel Xeon).", "HSE06 relaxation and single point, in our DFT code, 3 runs (155 atoms): 25 to 34 s each on one H100.", "the whole cell's rough r²SCAN force constants, by finite differences, in our DFT code, 4 runs (155 atoms): 159 to 202 s each on one H100."]}